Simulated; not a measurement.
{"formula": "Ra2MgReO6", "space_group": "Fm-3m", "property": "magnetic ground state among collinear orders", "method": {"name": "r²SCAN", "program": "dft", "known_error": "On oxides and halides that come out as metals without a U in our tests, it told rightly whether a magnet has a net moment or is an antiferromagnet in 25 of 44, and gave moments to 32 of 38 that have no magnetic order."}, "notes": ["The moments are spins alone, and a site's is that within a sphere whose radius is about 0.4 of its atom's shortest bond. That holds only a third to three quarters of a 4d or 5d ion's spin.", "The values with spin–orbit coupling rest on a further run, with no atom moved and the spins started along c. All the others leave it out.", "The polarisation is averaged over about 0.1 eV.", "Nearly all the compounds of Ra from which the hull is built are copies of like elements' compounds, so a missing competing phase is likelier than usual.", "Without a U, r²SCAN can turn an insulating oxide or halide with moments into a metal.", "The magnetic orders were compared without spin–orbit coupling, which is strong on Re, and can change which is lowest.", "r²SCAN can give a metal moments that are too large, or that the real one lacks, and can choose the wrong order."], "caution": "Some of these results are doubtful; see the notes after them.", "values": {"magnetic_order": "ferromagnetic", "kind_of_order_is_decided_in_this_method": true, "net_moment_μB_per_formula_unit": 1.0, "magnetisation_T": 0.084, "site_moments_μB": {"Re": 0.48}, "spin_polarisation_at_fermi_level_percent": 100, "whole_band_gap_of_the_insulating_spin_eV": 2.79, "with_spin_orbit": {"sizes_of_spin_moments_μB": {"Re": 0.46}, "net_spin_moment_μB_per_formula_unit": 0.97}, "without_it_on_the_same_k_points": {"sizes_of_spin_moments_μB": {"Re": 0.48}, "net_spin_moment_μB_per_formula_unit": 1.0}, "list_of_orders": [{"order": "parallel spins", "energy_meV_per_magnetic_atom": 0}, {"order": "spins opposed in 1/4 of the Re–Re pairs at 5.81 Å", "energy_meV_per_magnetic_atom": 3.8}, {"order": "spins opposed in half of the Re–Re pairs at 5.81 Å", "energy_meV_per_magnetic_atom": 16.0}, {"order": "spins opposed in 2/3 of the Re–Re pairs at 5.81 Å (0.4 μB on Re)", "energy_meV_per_magnetic_atom": 51}]}, "structure": {"cell": {"a": 8.213}, "sites": [["Ra", "8c", 0.25, 0.25, 0.25], ["Mg", "4a", 0, 0, 0], ["Re", "4b", 0.5, 0.5, 0.5], ["O", "24e", 0.264, 0, 0]], "relaxed_in": "r²SCAN", "starting_structure": "a guess, made by putting other elements into another crystal's structure, with its cell estimated from like compounds, by learned potentials and a fit to DFT's volumes"}, "ground_state": {"method": "r²SCAN", "program": "dft", "energy_above_hull_meV_per_atom": 0}, "notes_on_the_results": {"notes": ["By their coarse meshes of k-points, the list's energies can be several meV off.", "This is the lowest state found from nine collinear starts. The list's distances and energies, per Re, are from rougher runs with fewer k-points, on the structure relaxed from parallel spins. With the two compared states relaxed and with the full k-points, the best other state of short period (spins opposed in half of the pairs at 5.81 Å) lies 16.6 meV per Re higher. An order that turns over less often, as with two layers up and two down, or unevenly, as with one spin in four, lies closer to parallel spins, at +8.9 meV per Re with the full k-points, but isn't counted as the best other state. The list leaves out the state without moments, which lies at +86.", "The Re ions lie on a symmetry axis and, by a rough count from the net moment, may have their d level partly filled. Uniform strains that split it led to no clearly lower state, but no run started from a Jahn–Teller distortion that alternates from ion to ion. So r²SCAN could have missed a gap that needs such a distortion, or an order of the orbitals or charges.", "It is a half-metal, with its gap in the minority spin."]}}